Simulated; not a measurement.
{"formula": "CmPN2", "space_group": "C2/c", "property": "effective masses", "method": {"name": "r²SCAN without spin–orbit coupling or phonons, as the bare bands' conductivity masses, averaged over each edge's carriers at 300 K", "program": "The DFT code and BoltzTraP2 26.3.1", "known_error": "We have no test on magnets or on f bands, whose masses depend strongly on the functional."}, "notes": ["A carrier's mass is the harmonic mean over directions.", "The distance to the next band is the least at one k-point, among the states within 0.1 eV of the edge.", "The moments are held in their order, which a real crystal may have lost at 300 K. Another order, even of nearly the same energy, can halve or double a heavy mass.", "In reality an actinide's 5f bands are much changed by spin–orbit coupling and by correlation, which are left out, so the figures for any edge that is made of them are only a rough guide.", "Coordinates of k are in the reciprocal axes of the conventional cell.", "The remaining notes are on the crystal's structure and ground state.", "Nearly all the compounds of Cm from which the hull is built are copies of like elements' compounds, so a missing competing phase is likelier than usual.", "The gap in r²SCAN is typically 20 to 30% too narrow, by our tests.", "r²SCAN can choose the wrong magnetic order, or give one to a crystal that really has none."], "caution": "Some of these results are doubtful; see the notes after them.", "values": {"electron_mass_mₑ": 0.72, "electron_masses_by_direction_mₑ": {"at 10° from c": 0.6, "along b": 0.68, "at 10° from the normal to the bc plane": 1.0}, "electron_density_of_states_mass_mₑ": 1.1, "effective_density_of_conduction_states_at_300_K_per_cm3": 3e+19, "conduction_bottom_at": "near k = (0.26, 0, −0.49)", "distance_to_the_next_conduction_band_of_its_spin_eV": 0.44, "hole_mass_mₑ": 1.5, "hole_masses_by_direction_mₑ": {"along b": 1.1, "at 4° from [10−1]": 1.2, "at 6° from [101]": 4.9}, "hole_density_of_states_mass_mₑ": 5.1, "effective_density_of_valence_states_at_300_K_per_cm3": 2.9e+20, "valence_top_at": "near k = (0.17, 0.58, 0.22)", "distance_to_the_next_valence_band_of_its_spin_eV": 0.34}, "structure": {"cell": {"a": 6.918, "b": 6.142, "c": 6.727, "beta": 117.04}, "sites": [["Cm", "4e", 0, 0.1504, 0.25], ["P", "4e", 0, 0.6505, 0.25], ["N", "8f", 0.1281, 0.2066, 0.6494]], "relaxed_in": "r²SCAN", "starting_structure": "a guess, made by putting other elements into another crystal's structure, with its cell estimated from like compounds, by learned potentials and a fit to DFT's volumes"}, "ground_state": {"method": "r²SCAN", "program": "dft", "energy_above_hull_meV_per_atom": 41, "magnetic_order": "antiferromagnetic"}, "notes_on_the_results": {"notes": ["HSE06 puts the valence top at zone-boundary point k = (1, 0, 0), so the holes' masses may differ from these.", "The gap of these bands, 1.13 eV, is well under HSE06's, 1.89, so their edges may be other states than the real ones, or have other shapes."]}, "run_times": {"this_property": ["r²SCAN single point with band energies, 5 runs (8 atoms, 288 k-points, spin-polarised): from 40 s (bands at 124 k-points) to 58 s (bands at 320 k-points) on 16 vCPUs (Intel Xeon), summing to 4.0 min.", "r²SCAN single point with band energies (8 atoms, 288 k-points, bands at 2 k-points, spin-polarised): 2.3 min on 4 vCPUs (Intel Xeon).", "BoltzTraP2, band interpolation and Boltzmann transport (8 atoms, 8 bands, 635 irreducible k-points): 13 s on 4 vCPUs (AMD EPYC).", "Together these used 74 vCPU-minutes."]}}